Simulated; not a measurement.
{"property": "how strain changes a point defect's energies", "host": "zinc-blende GaSb", "formula": "GaSb", "defect": "Zn on a site of Ga paired with a vacancy of Sb", "symbol": "Zn_Ga–v_Sb", "method": "Plane-wave PAW DFT, in a supercell of 256 sites with one k-point away from Γ, Gaussian smearing of 0.01 eV and no symmetry, at 0 K and without vibrations, dispersion or spin–orbit coupling. Each charge starts from its own lowest site, structure and spin, which a search of many sites, rebonded shapes and random moves had found in r²SCAN and HSE06, without strain and with an older build. Other low shapes or spins were tried again here, and any that came lower was taken. HSE06 relaxed the atoms to 0.005 eV/Å without strain, and to 0.01 at each strain of the series. DD-r²SCAN and r²SCAN each moved the atoms again, without strain. Each method has its own lattice and elastic constants, and its cutoff's middle is 390 eV in HSE06, 450 eV in DD-r²SCAN and 450 eV in r²SCAN. DD-r²SCAN is a dielectric-dependent global hybrid on r²SCAN, whose 6.5% of exact exchange is the inverse of r²SCAN's optical permittivity. Each relaxed cell was searched for lower electronic states. A strained one starts from the unstrained structure and magnetic order, so another form may come lower under strain. Dipoles come from the stress less the perfect supercell's, averaged over the defect's own symmetry. Charged formation energies have Kumagai and Oba's correction, with r²SCAN's static permittivity and its slope in the strain. Their dipoles take the band edge's own slope, in place of the program's estimated offset.", "known_error": "Against measurements, and as a share of their mean size, HSE06 missed the volumes of 12 dopants in Si, Ge, GaAs and diamond by 20% on average, the pressure shifts of 16 levels in Si, Ge, GaAs and InP by 19%, and the traceless dipoles of 6 defects in Si and diamond by 26%, with every clear sign right. Most of those levels' shifts are largely the band's own. No other host was checked, and so no oxide or nitride.", "definitions": "Strain and stress are positive in tension. The conventional cell's a lies along x and its b in the plane of x and y, and tensors are listed as xx, yy, zz, yz, xz and xy. The elastic dipole is minus the formation energy's slope in the strain, with the atoms' chemical potentials fixed. The relaxation volume is that energy's slope in the pressure, where 1 Å³ is 6.24 meV/GPa. It's the crystal's change of volume at a fixed number of sites. An atom's listed neighbours are only its nearest, and may leave out bonds that are over about a tenth longer. So these volumes and the series leave out the new site that a vacancy's atom may take elsewhere, which its formation volume and enthalpy would include. A charged defect's values depend on where its electrons go, and have the Fermi level tied to the valence band's top unless they name the conduction band. Where a strain splits either edge, dipoles and slopes take its mean, while the series takes the highest valence state and the lowest conduction one. Under biaxial strain the crystal is a film on the named plane with a free face, and under uniaxial stress a bar along the named direction with free sides, both by linear elasticity. Slopes are for the printed orientation under each equivalent plane or direction. The series takes at each sign the one that lowers the energy most, as if the defect could turn. Each charge is oriented and turned by itself, so the difference of two charges' printed slopes needn't be a level's.", "notes": ["By the search it can also take the charge -2, at which it wasn't strained."], "host_crystal": {"space_group": "F-43m", "a_b_c_Å": {"HSE06": [6.141, 6.141, 6.141], "DD-r²SCAN": [6.122, 6.122, 6.122], "r²SCAN": [6.132, 6.132, 6.132]}, "volume_per_atom_Å3": {"HSE06": 28.94, "DD-r²SCAN": 28.68, "r²SCAN": 28.82}, "bulk_modulus_GPa": {"HSE06": 54, "DD-r²SCAN": 55, "r²SCAN": 54}, "elastic_constants_in_HSE06_GPa": {"C11": 87, "C12": 37, "C44": 44}, "band_gap_eV": {"HSE06": 0.73, "DD-r²SCAN": 0.73, "r²SCAN": 0.42}, "gap_under_pressure_meV_per_GPa": {"HSE06": 153.1, "DD-r²SCAN": 145.1, "r²SCAN": 141.1}, "dipole_to_add_per_unit_charge_for_the_conduction_band_in_HSE06_eV": [8.2, 8.2, 8.2, 0.0, 0.0, 0.0]}, "states": [{"charge": 2, "net_spin_μB": 0, "structure_in_HSE06": {"point_group_within_0.04_Å": "3m", "in_words": "One Zn has 3 Sb at 2.58 Å, and lies 0.50 Å from a site of Ga, which in the perfect crystal has 4 neighbours at a mean 2.66 Å. A site of Sb, which in the perfect crystal has 4 neighbours at a mean 2.66 Å, is empty, with 1 Zn at 3.16 Å and 3 Ga at 3.23 Å from its middle. The host's other largest moves are Ga by 0.58 Å, Ga by 0.57 Å and Ga by 0.57 Å.", "nearest_atoms_Å": ["Zn 0.91 0.91 0.91", "Sb 2.17 2.17 -0.95", "Sb 2.17 -0.95 2.17", "Sb -0.95 2.17 2.17", "Ga -2.77 0.97 -2.77", "Ga -2.77 -2.77 0.97", "Ga 0.97 -2.77 -2.77"]}, "Bader_charges_and_volumes_in_HSE06": "Zn +0.39 e and 22.8 Å³; the perfect host's Ga +0.44 e and 20.6 Å³; the perfect host's Sb -0.44 e and 37.3 Å³", "elastic_dipole_eV": {"HSE06": [9.3, 9.3, 9.3, -0.9, -0.9, -0.9], "DD-r²SCAN": [8.9, 8.9, 8.9, -0.8, -0.8, -0.8], "r²SCAN": [8.7, 8.7, 8.7, -0.8, -0.8, -0.8]}, "relaxation_volume_Å3": {"HSE06": 27.8, "DD-r²SCAN": 26.0, "r²SCAN": 26.0}, "relaxation_volume_with_the_Fermi_level_at_the_conduction_band_Å3": {"HSE06": 76.8, "DD-r²SCAN": 72.5, "r²SCAN": 71.3}, "slopes_of_the_formation_energy": {"meV_per_%_of_biaxial_strain": {"(0 0 1), (0 1 0), (1 0 0)": {"HSE06": -108, "DD-r²SCAN": -103, "r²SCAN": -100}}, "meV_per_%_of_strain_under_uniaxial_stress": {"[1 1 0], [0 1 1], [1 0 1]": {"HSE06": -43, "DD-r²SCAN": -42, "r²SCAN": -41}, "[1 -1 0], [1 0 -1], [0 1 -1]": {"HSE06": -61, "DD-r²SCAN": -58, "r²SCAN": -56}}}}, {"charge": 0, "net_spin_μB": 0, "structure_in_HSE06": {"point_group_within_0.04_Å": "m", "in_words": "One Zn has 3 Sb at 2.58 Å, and lies 0.43 Å from a site of Ga, which in the perfect crystal has 4 neighbours at a mean 2.66 Å. A site of Sb, which in the perfect crystal has 4 neighbours at a mean 2.66 Å, is empty, with 2 Ga at 2.10 to 2.11 Å, 1 Zn at 3.09 Å and 1 Ga at 3.14 Å from its middle. The host's other largest moves are Ga by 0.68 Å, Ga by 0.67 Å, Ga by 0.48 Å and Sb by 0.34 Å.", "nearest_atoms_Å": ["Zn 0.89 0.89 0.89", "Ga -2.37 0.17 -1.95", "Ga -2.37 -1.94 0.17", "Sb 2.20 -0.92 2.19", "Sb -0.93 2.19 2.19", "Sb 2.20 2.19 -0.92", "Ga 0.93 -2.70 -2.70", "Sb -0.96 -3.72 1.95"]}, "Bader_charges_and_volumes_in_HSE06": "Zn +0.38 e and 23.3 Å³", "elastic_dipole_eV": {"HSE06": [-1.4, -6.7, -6.7, 5.4, -0.6, -0.6], "DD-r²SCAN": [-2.1, -7.2, -7.2, 5.3, -0.5, -0.5], "r²SCAN": [-2.3, -7.1, -7.1, 5.1, -0.4, -0.4]}, "relaxation_volume_Å3": {"HSE06": -14.7, "DD-r²SCAN": -16.0, "r²SCAN": -16.5}, "slopes_of_the_formation_energy": {"meV_per_%_of_biaxial_strain": {"(0 0 1), (0 1 0)": {"HSE06": 24, "DD-r²SCAN": 32, "r²SCAN": 34}, "(1 0 0)": {"HSE06": 122, "DD-r²SCAN": 126, "r²SCAN": 122}}, "meV_per_%_of_strain_under_uniaxial_stress": {"[1 1 0], [1 0 1]": {"HSE06": 18, "DD-r²SCAN": 20, "r²SCAN": 21}, "[1 -1 0], [1 0 -1]": {"HSE06": 6, "DD-r²SCAN": 10, "r²SCAN": 12}, "[0 1 1]": {"HSE06": 3, "DD-r²SCAN": 7, "r²SCAN": 7}, "[0 1 -1]": {"HSE06": 115, "DD-r²SCAN": 116, "r²SCAN": 112}}}}], "levels": [{"transition": "(+2/0)", "notes": ["In DD-r²SCAN and r²SCAN it lies outside the gap."], "above_the_valence_band_eV": {"HSE06": 0.11, "DD-r²SCAN": -0.02, "r²SCAN": -0.15}, "growth_of_its_distance_from_the_valence_band_meV_per_GPa": {"HSE06": -133, "DD-r²SCAN": -131, "r²SCAN": -133}, "growth_of_its_distance_from_the_conduction_band_meV_per_GPa": {"HSE06": 286, "DD-r²SCAN": 276, "r²SCAN": 274}}], "agreement_of_the_methods": "Each of the defect's volumes and slopes has 3 methods. Of the 13 that aren't close to zero, they agree on every sign, and their range is a median 7% of the largest size. They agree on the order of the charges' volumes.", "series_in_HSE06": {"hydrostatic_pressure": {"volume_change_%": [-1.5, 0.0, 1.5], "pressure_GPa": [0.83, 0.0, -0.77], "band_gap_eV": [0.858, 0.734, 0.612], "charge_+2": {"change_in_formation_energy_meV": [137, 0, -140], "the_same_at_the_conduction_band_meV": [384, 0, -384], "mean_distance_from_Zn_to_its_3_nearest_Sb_Å": [2.568, 2.579, 2.59], "mean_distance_from_an_empty_site_of_Sb_to_its_neighbours_Å": [3.177, 3.215, 3.252]}, "charge_0": {"change_in_formation_energy_meV": [-84, 0, 64], "mean_distance_from_Zn_to_its_3_nearest_Sb_Å": [2.574, 2.584, 2.595], "mean_distance_from_an_empty_site_of_Sb_to_its_neighbours_Å": [2.56, 2.611, 2.657]}, "(+2/0)_above_the_valence_band_eV": [-0.005, 0.105, 0.207], "notes": ["At -1.5%, (+2/0) lies in the valence band, so the charge +2 isn't stable in the gap there, though the supercell holds it."]}, "biaxial_strain_on_(0 0 1)_unless_another_is_named": {"strain_%": [-2.0, -1.0, 0.0, 1.0, 2.0], "stress_GPa": [-2.0, -0.96, 0.0, 0.9, 1.73], "volume_change_per_unit_strain": 1.16, "band_gap_eV": [0.836, 0.788, 0.734, 0.565, 0.399], "rise_of_the_valence_top_beyond_its_mean_slope_meV": [84, 40, 0, 73, 143], "what_spin–orbit_coupling_would_add_to_that_rise_meV": [4, 1, 0, -33, -59], "charge_+2": {"change_in_formation_energy_meV": [333, 175, 0, 30, 33], "the_same_at_the_conduction_band_meV": [536, 282, 0, -309, -638], "mean_distance_from_Zn_to_its_3_nearest_Sb_Å": [2.563, 2.57, 2.579, 2.588, 2.597], "mean_distance_from_an_empty_site_of_Sb_to_its_neighbours_Å": [3.157, 3.186, 3.215, 3.244, 3.274]}, "charge_0": {"plane": ["(1 0 0)", "(1 0 0)", null, "(0 0 1)", "(0 0 1)"], "change_in_formation_energy_meV": [-308, -138, 0, 13, 4], "mean_distance_from_Zn_to_its_3_nearest_Sb_Å": [2.568, 2.576, 2.584, 2.592, 2.601], "mean_distance_from_an_empty_site_of_Sb_to_its_neighbours_Å": [2.566, 2.584, 2.611, 2.651, 2.69]}, "(+2/0)_above_the_valence_band_eV": [-0.215, -0.051, 0.105, 0.097, 0.091], "notes": ["At -2% and -1%, (+2/0) lies in the valence band, so the charge +2 isn't stable in the gap there, though the supercell holds it."]}, "uniaxial_stress_along_[1 1 0]_unless_another_is_named": {"strain_%": [-1.0, 0.0, 1.0], "stress_GPa": [-0.93, 0.0, 0.88], "volume_change_per_unit_strain": 0.56, "band_gap_eV": [0.717, 0.734, 0.653], "rise_of_the_valence_top_beyond_its_mean_slope_meV": [61, 0, 34], "what_spin–orbit_coupling_would_add_to_that_rise_meV": [-27, 0, -6], "charge_+2": {"direction": ["[1 1 0]", null, "[1 -1 0]"], "change_in_formation_energy_meV": [159, 0, 2], "the_same_at_the_conduction_band_meV": [124, 0, -161], "mean_distance_from_Zn_to_its_3_nearest_Sb_Å": [2.577, 2.579, 2.586], "mean_distance_from_an_empty_site_of_Sb_to_its_neighbours_Å": [3.202, 3.215, 3.23]}, "charge_0": {"direction": ["[0 1 -1]", null, "[0 1 1]"], "change_in_formation_energy_meV": [-122, 0, -3], "mean_distance_from_Zn_to_its_3_nearest_Sb_Å": [2.577, 2.584, 2.586], "mean_distance_from_an_empty_site_of_Sb_to_its_neighbours_Å": [2.605, 2.611, 2.631]}, "(+2/0)_above_the_valence_band_eV": [-0.035, 0.105, 0.103], "notes": ["At -1%, (+2/0) lies in the valence band, so the charge +2 isn't stable in the gap there, though the supercell holds it."]}}, "run_times": ["r²SCAN relaxation and search for lower states of the perfect supercell, in the DFT code (256 atoms): 336 s on 32 vCPUs (Intel Xeon).", "r²SCAN relaxation, in the DFT code, 5 runs (255 atoms): 247 to 665 s each on 32 vCPUs (AMD EPYC 9755).", "HSE06 relaxation and search for lower states of the perfect supercell, in the DFT code (256 atoms): 101 s on one H100.", "HSE06 relaxation and search for lower states, in the DFT code, 2 runs (255 atoms): 110 to 117 s each on one H100.", "HSE06 relaxations and searches for lower states under strain of the perfect supercell, in the DFT code, 7 runs (256 atoms): 193 to 389 s each on one H100.", "HSE06 relaxations and searches for lower states under strain, in the DFT code, 2 runs (255 atoms): 794 to 803 s each on one H100.", "DD-r²SCAN relaxation and search for lower states of the perfect supercell, in the DFT code (256 atoms): 137 s on one H100.", "DD-r²SCAN relaxation and search for lower states, in the DFT code, 2 runs (255 atoms): 146 to 152 s each on one H100.", "r²SCAN relaxation and search for lower states, in the DFT code, 2 runs (255 atoms): 735 to 765 s each on 32 vCPUs (AMD EPYC 9755)."]}